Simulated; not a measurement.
{"formula": "La5Cu4GaAl15", "space_group": "I4mm", "property": "Bader charges", "method": {"name": "r²SCAN, with Bader's analysis of the density", "program": "our DFT code", "known_error": "In our tests on over 100 crystals, our DFT code's and VASP's mean charges of an element differed by 0.01 e in the median, and by about 0.3 e at most, in perchlorates, where our DFT code's match a calculation with all the electrons."}, "notes": ["Sites are numbered by element in the order of the structure's list, and are given only where an element's atoms differ by 0.05 e or more.", "A Bader charge is not an oxidation state: in a salt it's usually smaller, and in an alloy it also counts how the atoms share the space.", "Our own script averages the atoms' charges, and gives any maximum of the density on a bond between two like atoms of a non-metal or metalloid to those atoms.", "Electrons between the atoms, as in an electride, count as an atom's unless the density has a maximum there."], "values": {"mean_charges_e": {"La": 1.36, "Cu": -2.19, "Ga": -2.08, "Al": 0.27}, "charges_of_unlike_sites_e": {"Cu1": -2.22, "Cu2": -2.14, "Cu3": -2.19, "Cu4": -2.2, "Al1": -0.25, "Al2": -0.31, "Al3": 0.02, "Al4": -0.28, "Al5": -0.58, "Al6": 0.52, "Al7": 0.56, "Al8": 0.57, "Al9": 0.72, "Al10": 0.35}, "mean_basin_volumes_Å3": {"La": 22.9, "Cu": 25.5, "Ga": 28.5, "Al": 16.7}}, "structure": {"cell": {"a": 4.295, "c": 53.622}, "sites": [["La", "2a", 0, 0, 0], ["La", "2a", 0, 0, 0.1977], ["La", "2a", 0, 0, 0.3982], ["La", "2a", 0, 0, 0.5985], ["La", "2a", 0, 0, 0.797], ["Cu", "2a", 0, 0, 0.1251], ["Cu", "2a", 0, 0, 0.3233], ["Cu", "2a", 0, 0, 0.5255], ["Cu", "2a", 0, 0, 0.7242], ["Ga", "2a", 0, 0, 0.9225], ["Al", "2a", 0, 0, 0.0799], ["Al", "2a", 0, 0, 0.278], ["Al", "2a", 0, 0, 0.4804], ["Al", "2a", 0, 0, 0.679], ["Al", "2a", 0, 0, 0.8757], ["Al", "4b", 0, 0.5, 0.0488], ["Al", "4b", 0, 0.5, 0.148], ["Al", "4b", 0, 0.5, 0.247], ["Al", "4b", 0, 0.5, 0.3463], ["Al", "4b", 0, 0.5, 0.4502]], "relaxed_in": "r²SCAN", "starting_structure": "a guess, made by putting other elements into another crystal's structure, and relaxing or resizing it with learned potentials"}, "ground_state": {"method": "r²SCAN", "program": "our DFT code", "energy_above_hull_meV_per_atom": 0, "magnetic_order": "none"}, "run_times": {"this_property": ["Our DFT code, r²SCAN single point with Bader charges (25 atoms, 225 k-points): 45 s on 16 vCPUs (AMD EPYC)."]}}